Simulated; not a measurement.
{"property": "nucleation of a metal on a surface: a small cluster, flat against heaped", "metal": "Co", "atoms": 4, "substrate": "bare monoclinic HfO₂(-111)", "series": ["Co clusters on bare monoclinic HfO₂(-111), by the number of atoms", "Clusters of 4 atoms on bare monoclinic HfO₂(-111), by the metal", "Clusters of 4 Co atoms, by the substrate"], "slab": "The slab was cut from the bulk crystal, with 3 trilayers, of which the lowest is held. Its back is bare and relaxed. Its cell has 108 atoms.", "method": "Plane-wave PAW DFT, with a dipole correction, a 2×2 k-mesh and 0.03 eV of Gaussian smearing, from which the energies are extrapolated to none. r²SCAN+rVV10 (cutoff 570 eV) chose the structures. PBEsol (510 eV) and rev-vdW-DF2 (510 eV) relaxed those again wherever they give a value, with no wider search. All are on r²SCAN+rVV10's lattice. HSE06+D3(BJ) (510 eV) gives single points on r²SCAN+rVV10's structures. In the DFT code each final energy had a search for lower electronic states with collinear spins, which doesn't try every magnetic order. There is no spin–orbit, zero-point or thermal term, and no vibrations were calculated. The free atom is in each method's lowest state, which needn't be the real atom's.", "search": "The learned potentials PET-MAD-S v1.6.0 and PET-OMat-S v1.0.0 (with D3) and a third one relaxed 450 random, grown and altered starts, and any that split or came within 4.3 Å of its periodic image was dropped. r²SCAN+rVV10 at 450 eV on a 1×1 k-mesh shifted off Γ began to relax 21 of their low structures, and went on with 9, of which 4 had the full settings. A potential also chose some of the relaxations' steps, but every structure here ends on DFT's own forces (at most 0.06 eV/Å, or 0.08 in the other relaxed methods).", "definitions": "A cluster is heaped if an atom sits on top of others, or stands over 1.2 Å above one and clearly further from the slab, so an upright one counts. Any other is called flat, and can be tilted, puckered or even three-dimensional. Either may be a saddle. One under which a bond of the slab has parted counts apart, as reacted. Reactions, alloying and defects weren't searched for. But for their difference, the energies are of the lower of flat and heaped, and a positive binding is a gain.", "known_errors": "This method missed our own marks against measurements. In r²SCAN+rVV10, dimers' binding on metals had a median error of 47% (0.09 eV; always guessing the measured median gives 34%), too strong in 6 of 14, with the right sign in 10 of 11 changes over 0.1 eV. Lone atoms' binding, nearly all on metals, had a median error of 26% (0.53 eV; always guessing the measured median gives 15%), too strong in 21 of 26, with the right sign in 48 of 62 changes over 0.1 eV. Whether the flat cluster of six is the lower gave the observed wetting in 50 of 59 pairs, and wrongly said 'wets' in 9 and 'does not wet' in 0, while guessing that metals alone are wetted gets 50. No nitride, silica or passivated face was among these. A search of twice the effort from another seed, on 25 random pairs of this sort, ended over 0.1 eV lower for 8 of 129 structures and as much higher for 1 (by at most 1.2 eV, or 11% of that one's binding against free atoms). It found 6 forms that the first hadn't, and missed 3. With a denser mesh (and a metal one layer thicker) or a wider sheet, the binding per atom of 12 clusters of four against free atoms moved by at most 0.09 eV (2%). Heaped less flat moved by at most 0.11 eV (10% of its mean size), but for one case whose new search missed the lowest heap, by 2.0 eV.", "doubts": ["Some of these results are doubtful; see the notes after them."], "energies_eV": {"heaped less flat, for the whole cluster (positive if flat is lower)": {"r²SCAN+rVV10": 0.19, "PBEsol": -0.12, "rev-vdW-DF2": -0.15, "HSE06+D3(BJ)": 0.5}, "binding per atom, against lone adatoms": {"r²SCAN+rVV10": 0.99, "PBEsol": 1.65, "rev-vdW-DF2": 1.48, "HSE06+D3(BJ)": 0.79}, "binding of the last atom, against a lone adatom": {"r²SCAN+rVV10": 1.24, "PBEsol": 2.31, "rev-vdW-DF2": 1.98}, "energy per atom over the bulk metal": {"r²SCAN+rVV10": 1.83, "PBEsol": 2.06, "rev-vdW-DF2": 1.91}, "binding per atom, against free atoms": {"r²SCAN+rVV10": 3.07, "PBEsol": 3.76, "rev-vdW-DF2": 3.26, "HSE06+D3(BJ)": 2.32}, "binding against two clusters, of 2 and 2 atoms": {"r²SCAN+rVV10": 1.3, "PBEsol": 2.48, "rev-vdW-DF2": 2.22, "HSE06+D3(BJ)": 0.78}}, "agreement_on_the_sign": {"heaped less flat, for the whole cluster (positive if flat is lower)": "the methods disagree", "binding per atom, against lone adatoms": "all 4 methods agree"}, "structures_in_r²SCAN+rVV10": {"surface_cell_ang": [[11.87, 0.0], [-4.94, 11.03]], "flat": {"shape": "planar", "raised_atoms": 0, "distances_between_neighbours_ang": [2.27, 2.32, 2.4, 2.49, 2.51], "each_atom's_nearest_in_the_slab_ang": ["O 1.96", "O 1.97", "O 2.00, O 2.30", "O 2.06"], "heights_over_the_clean_slab's_highest_atom_but_H_ang": [1.18, 1.03, 0.76, 0.71], "largest_move_of_a_slab_atom_but_H_ang": 0.37, "bader_charge_e": 0.5, "atoms'_Hirshfeld_moments_muB": [2.1, 2.0, 2.1, 1.9], "moment_of_the_cell_muB": 8.0, "highest_filled_and_lowest_empty_level_on_the_mesh_from_the_vacuum_eV": [-4.17, -3.11], "binding_within_the_cluster_lifted_off_and_frozen_eV": 7.01, "binding_of_that_frozen_cluster_to_the_slab_eV": 5.26, "distance_to_its_periodic_image_ang": 8.8, "atoms_from_its_middle_ang": ["Co 1.25 1.68 0.26", "Co 0.91 -0.62 0.11", "Co -1.27 -1.77 -0.16", "Co -0.89 0.71 -0.21"], "nearest_slab_atoms_ang": ["O 1.72 2.88 -1.22", "O 1.87 -1.27 -1.49", "O -1.79 -3.57 -0.87", "O -1.41 1.09 -2.17", "O -2.20 -1.31 -2.21", "Hf -0.17 -0.72 -2.30", "Hf 2.91 0.73 -1.70", "O -1.26 3.45 -0.87", "Hf -3.45 -2.92 -1.88", "Hf -0.10 2.73 -2.34", "Hf -3.40 0.47 -2.11", "O 0.25 -2.72 -2.87", "O 1.07 0.88 -3.00"]}, "heaped": {"shape": "three-dimensional", "raised_atoms": 1, "distances_between_neighbours_ang": [2.23, 2.32, 2.32, 2.43, 2.47, 2.89], "each_atom's_nearest_in_the_slab_ang": ["O 2.08, O 2.13", "O 1.92", "O 2.00, O 2.12", "Hf 3.92"], "heights_over_the_clean_slab's_highest_atom_but_H_ang": [0.51, 0.91, 0.69, 2.39], "largest_move_of_a_slab_atom_but_H_ang": 0.41, "bader_charge_e": 0.43, "atoms'_Hirshfeld_moments_muB": [1.6, 1.4, 1.7, 1.7], "moment_of_the_cell_muB": 6.0, "highest_filled_and_lowest_empty_level_on_the_mesh_from_the_vacuum_eV": [-3.77, -2.97], "binding_within_the_cluster_lifted_off_and_frozen_eV": 6.81, "binding_of_that_frozen_cluster_to_the_slab_eV": 5.26, "distance_to_its_periodic_image_ang": 9.8, "atoms_from_its_middle_ang": ["Co -0.37 1.48 -0.62", "Co 1.38 -0.22 -0.21", "Co -0.75 -1.39 -0.43", "Co -0.26 0.12 1.27"], "nearest_slab_atoms_ang": ["O 2.52 -0.89 -1.61", "O -1.10 -3.25 -1.07", "O -0.73 1.42 -2.66", "O -1.50 -0.99 -2.37", "O -0.55 3.54 -1.10", "Hf 0.48 -0.36 -2.55", "Hf 0.66 3.01 -2.66", "Hf -2.80 -2.61 -2.08", "Hf -2.69 0.79 -2.29", "Hf 3.56 1.12 -1.97", "O 0.96 -2.38 -3.06", "O -3.25 2.88 -1.67", "O -3.87 -0.77 -1.58", "O 1.77 1.16 -3.29", "O 2.48 3.03 -1.61"]}}, "states_in_HSE06+D3(BJ)": {"flat": {"moment_of_the_cell_muB": 8.0, "highest_filled_and_lowest_empty_level_on_the_mesh_from_the_vacuum_eV": [-4.21, -2.38]}, "heaped": {"moment_of_the_cell_muB": 6.0, "highest_filled_and_lowest_empty_level_on_the_mesh_from_the_vacuum_eV": [-4.2, -2.63]}, "clean slab": {"band_edges_from_the_vacuum_on_a_2x2_mesh_through_Gamma_eV": [-7.52, -1.91]}, "D3's_part_of_heaped_less_flat_which_can_jump_with_coordination_eV": 0.1}, "lone_adatom": {"binding_against_the_free_atom_eV": {"r²SCAN+rVV10": 2.08, "PBEsol": 2.11, "rev-vdW-DF2": 1.78, "HSE06+D3(BJ)": 1.53}, "in_r²SCAN+rVV10": {"each_atom's_nearest_in_the_slab_ang": ["O 1.92"], "heights_over_the_clean_slab's_highest_atom_but_H_ang": [0.78], "largest_move_of_a_slab_atom_but_H_ang": 0.2, "bader_charge_e": 0.18, "atoms'_Hirshfeld_moments_muB": [2.7], "moment_of_the_cell_muB": 3.0, "highest_filled_and_lowest_empty_level_on_the_mesh_from_the_vacuum_eV": [-4.53, -2.75]}}, "free_atom's_unpaired_electrons": {"r²SCAN+rVV10": 3.0, "PBEsol": 3.0, "rev-vdW-DF2": 3.0, "HSE06+D3(BJ)": 3.0}, "bulk_metal_cohesive_energy_eV": {"r²SCAN+rVV10": 4.89, "PBEsol": 5.82, "rev-vdW-DF2": 5.17}, "fcc_Co_over_the_hcp_that_is_the_reference_eV": {"r²SCAN+rVV10": -0.04, "PBEsol": 0.02, "rev-vdW-DF2": 0.02}, "clean_slab_in_r²SCAN+rVV10": {"band_edges_from_the_vacuum_on_a_2x2_mesh_through_Gamma_eV": [-6.84, -2.35]}, "other_runs": "Those of the lone adatom, the clean slab and the other references are in this pair's record of two atoms, and each smaller cluster's in its own.", "notes_on_the_results": {"doubts": ["With 1 Co a reacted structure lies lower in r²SCAN+rVV10, so the intact ones that the energies use are only metastable.", "The program questioned the state or energy of the flat cluster in HSE06+D3(BJ) (dispersion_reference_change) and the heaped cluster in HSE06+D3(BJ) (dispersion_reference_change)."]}, "run_times": ["relaxations with a learned potential, and not DFT, 5 runs (112 atoms): 1 to 20 s each on one shared H100.", "search for a cluster's structures on the learned potential PET-MAD-S v1.6.0 (112 atoms): 863 s on 8 vCPUs (AMD EPYC).", "search for a cluster's structures on the learned potential PET-OMat-S v1.0.0 (112 atoms): 761 s on 8 vCPUs (AMD EPYC).", "r²SCAN+rVV10 points of a first look at a cluster, in the DFT code, 6 runs (112 atoms): 448 to 737 s each on 8 vCPUs (AMD EPYC).", "r²SCAN+rVV10 points of a first look at a cluster (first steps chosen on PET-MAD-S v1.6.0, corrected to them), in the DFT code, 8 runs (112 atoms): 352 to 685 s each on 8 vCPUs (AMD EPYC).", "r²SCAN+rVV10 points of a first look at a cluster (first steps chosen on PET-OMat-S v1.0.0, corrected to them), in the DFT code, 7 runs (112 atoms): 446 to 604 s each on 8 vCPUs (AMD EPYC).", "r²SCAN+rVV10 points that relax a cluster (first steps chosen on PET-OMat-S v1.0.0, corrected to them), in the DFT code, 4 runs (112 atoms): 926 to 1,301 s each on 8 vCPUs (AMD EPYC).", "r²SCAN+rVV10 points that relax a cluster, in the DFT code, 3 runs (112 atoms): 818 to 2,016 s each on 8 vCPUs (AMD EPYC).", "r²SCAN+rVV10 points that relax a cluster (first steps chosen on PET-MAD-S v1.6.0, corrected to them), in the DFT code, 2 runs (112 atoms): 1,228 to 1,898 s each on 8 vCPUs (AMD EPYC).", "r²SCAN+rVV10 points that relax a cluster, with the search for lower states (first steps chosen on PET-OMat-S v1.0.0, corrected to them), in the DFT code (112 atoms): 2,682 s on 16 vCPUs (AMD EPYC).", "r²SCAN+rVV10 points that relax a cluster, with the search for lower states, in the DFT code, 3 runs (112 atoms): 3,625 to 4,080 s each on 16 vCPUs (AMD EPYC).", "PBEsol points that relax a cluster, with the search for lower states (first steps chosen on PET-OMat-S v1.0.0, corrected to them), in the DFT code (112 atoms): 1,140 s on 16 vCPUs (AMD EPYC).", "rev-vdW-DF2 points that relax a cluster, with the search for lower states (first steps chosen on PET-OMat-S v1.0.0, corrected to them), in the DFT code (112 atoms): 1,034 s on 16 vCPUs (AMD EPYC).", "HSE06+D3(BJ) single point of a cluster on its slab, with the search for lower states, in the DFT code, 2 runs (112 atoms): 300 to 445 s each on one H200.", "r²SCAN+rVV10 single points of a cluster lifted off its slab, with the search for lower states, in the DFT code, 2 runs (4 atoms): 1,016 to 1,080 s each on 8 vCPUs (AMD EPYC).", "PBEsol points that relax a cluster, with the search for lower states, in the DFT code (112 atoms): 2,001 s on 16 vCPUs (AMD EPYC).", "rev-vdW-DF2 points that relax a cluster, with the search for lower states, in the DFT code (112 atoms): 2,348 s on 16 vCPUs (AMD EPYC)."]}